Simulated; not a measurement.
{"series": "Paramagnetic pairs with Ga on a site of Si in silicon, at the charge -1", "what_changes": "its partner (a small v is a vacancy)", "about": "These values are gathered from the members' own records, and the series may have further members that aren't given here. A pair of members is compared in the methods that have both. The methods disagree on it if two put it in opposite orders, each by more than any stated margin, and it's otherwise too close to tell if one is within that margin. Signs are counted likewise. A percentage is null where the mean size is within the margin. Agreement between methods doesn't show that they're right.", "quantities": [{"quantity": "the principal hyperfine coupling of ²⁹Si, for the shell and along the axis where it's largest in HSE06, in MHz", "methods_and_checks": ["These are calculated by DFT in VASP, in HSE06, a dielectric-dependent PBE0, r²SCAN and PBEsol, all at HSE06's static structure, with no spin–orbit coupling. Even in the hybrids, a small isotropic part can be off by tens of per cent or more for that reason, as each record's tests on radicals show. Each cell has one k-point. For the same spin density a coupling goes as 1/S. Against measured couplings, HSE06's median error in size was 7% for nuclei other than transition-metal guests' own, which passed our check, and 39% for those, which missed it: d³ and d⁵ ions were too small, and the d⁷ and d⁸ ions of Co, Ni and Cu too large."], "members": [{"member": "Al_Si, S = 1/2", "note": "In PBEsol this coupling differs between the one k-point and a mesh by 13% of the larger.", "HSE06": -28.6, "DD-PBE0": -27.0, "r²SCAN": -31.4, "PBEsol": -25.8}, {"member": "Au_Si, S = 1/2", "note": "its own record has a further note. The energy changes little in HSE06 as the spin is shared otherwise among its atoms, so a real centre may share it otherwise, or show an average.", "HSE06": -235.0, "DD-PBE0": -206.0, "r²SCAN": -228.0, "PBEsol": -173.0}, {"member": "B_Si, S = 1/2", "note": "its spin is spread widely. In PBEsol this coupling differs between the one k-point and a mesh by 17% of the larger.", "HSE06": -33.9, "DD-PBE0": -27.5, "r²SCAN": -33.4, "PBEsol": -23.5}, {"member": "Ga_Si, S = 1/2", "note": "In PBEsol this coupling differs between the one k-point and a mesh by 14% of the larger.", "HSE06": -26.4, "DD-PBE0": -25.0, "r²SCAN": -29.1, "PBEsol": -24.0}, {"member": "In_Si, S = 1/2", "note": "In PBEsol this coupling differs between the one k-point and a mesh by 10% of the larger.", "HSE06": -32.2, "DD-PBE0": -30.9, "r²SCAN": -35.0, "PBEsol": -29.9}, {"member": "v_Si, S = 1", "HSE06": -266.0, "DD-PBE0": -243.0, "r²SCAN": -272.0, "PBEsol": -220.0}], "agreement": {"margin": 1.0, "all methods": {"on_each_member's_sign": {"agree": 6, "disagree": 0}, "on_each_pair's_order": {"agree": 12, "disagree": 2, "too_close_to_tell": 1}}, "DD-PBE0 against HSE06": {"on_each_member's_sign": {"agree": 6, "disagree": 0}, "on_each_pair's_order": {"agree": 13, "disagree": 1, "too_close_to_tell": 1}, "mean_difference": 10.5, "mean_absolute_difference_as_percent_of_the_mean_size": 10.1, "mean_absolute_difference_in_changes_between_members_as_percent_of_their_mean_size": 11.4}, "r²SCAN against HSE06": {"on_each_member's_sign": {"agree": 6, "disagree": 0}, "on_each_pair's_order": {"agree": 14, "disagree": 1}, "mean_difference": -1.13, "mean_absolute_difference_as_percent_of_the_mean_size": 3.5, "mean_absolute_difference_in_changes_between_members_as_percent_of_their_mean_size": 4.1}, "PBEsol against HSE06": {"on_each_member's_sign": {"agree": 6, "disagree": 0}, "on_each_pair's_order": {"agree": 12, "disagree": 2, "too_close_to_tell": 1}, "mean_difference": 21.0, "mean_absolute_difference_as_percent_of_the_mean_size": 20.2, "mean_absolute_difference_in_changes_between_members_as_percent_of_their_mean_size": 24.0}}}]}